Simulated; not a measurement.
{"formula": "Ra(OH)Cl", "space_group": "Pnma", "property": "effective masses", "method": {"name": "r²SCAN without spin–orbit coupling or phonons, as the bare bands' conductivity masses, averaged over each edge's carriers at 300 K", "program": "The DFT code and BoltzTraP2 26.3.1"}, "notes": ["A carrier's mass is the harmonic mean over directions.", "The distance to the next band is the least at one k-point, among the states within 0.1 eV of the edge.", "Spin–orbit coupling on its heavy atoms can change the masses markedly.", "Coordinates of k are in the reciprocal axes of the conventional cell.", "The remaining notes are on the crystal's structure and ground state.", "Nearly all the compounds of Ra from which the hull is built are copies of like elements' compounds, so a missing competing phase is likelier than usual.", "The gap in r²SCAN is typically 20 to 30% too narrow, by our tests."], "caution": "Some of these results are doubtful; see the notes after them.", "values": {"electron_mass_mₑ": 0.34, "electron_masses_by_direction_mₑ": {"along b": 0.34, "along a": 0.34, "along c": 0.35}, "electron_density_of_states_mass_mₑ": 0.34, "effective_density_of_conduction_states_at_300_K_per_cm3": 4.9e+18, "conduction_bottom_at": "Γ", "distance_to_the_next_conduction_band_eV": 0.42, "hole_mass_mₑ": 4.0, "hole_masses_by_direction_mₑ": {"along b": 3.3, "along c": 3.5, "along a": 5.9}, "hole_density_of_states_mass_mₑ": 5.7, "effective_density_of_valence_states_at_300_K_per_cm3": 3.5e+20, "valence_top_at": "near k = (0, 0.38, 0)", "distance_to_the_next_valence_band_eV": 0.0}, "structure": {"cell": {"a": 7.59, "b": 4.937, "c": 8.361}, "sites": [["Ra", "4c", 0.1886, 0.25, 0.1068], ["O", "4c", 0.3321, 0.25, 0.4254], ["H", "4c", 0.212, 0.25, 0.4641], ["Cl", "4c", 0.4985, 0.25, 0.8266]], "relaxed_in": "r²SCAN", "starting_structure": "a guess, made by putting other elements into another crystal's structure, with its cell estimated from like compounds, by learned potentials and a fit to DFT's volumes"}, "ground_state": {"method": "r²SCAN", "program": "dft", "energy_above_hull_meV_per_atom": 0, "magnetic_order": "none"}, "notes_on_the_results": {"notes": ["HSE06 puts the valence top at Γ, so the holes' masses may differ from these."], "on_the_method": {"known_error": "We have no test on bands as narrow as its holes', whose masses depend strongly on the functional, and whose real carriers often hop as small polarons, while in our tests the electrons' masses of 12 semiconductors were 8% off HSE06's."}}, "run_times": {"this_property": ["r²SCAN single point with band energies, 6 runs (16 atoms, 45 k-points): from 7 s (bands at 40 k-points) to 37 s (bands at 241 k-points) on 16 vCPUs, summing to 2.4 min.", "r²SCAN single point with band energies (16 atoms, 45 k-points, bands at 1 k-point): 14 s on 4 vCPUs (Intel Xeon).", "BoltzTraP2, band interpolation and Boltzmann transport (16 atoms, 10 bands, 592 irreducible k-points): 16 s on 4 vCPUs (Intel Xeon).", "Together these used 41 vCPU-minutes."]}}